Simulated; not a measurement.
{"material": "R-3m AgScO₂(01-12) on Pm-3m BaSnO₃(100)", "family": "junctions of semiconductors and insulators", "design": {"substrate": "BaSnO3", "film": "AgScO2", "fit": 1}, "method": "One abrupt interface between two stoichiometric slabs in vacuum, at 0 K, with the film strained to the substrate. Indices are on the axes of each space group's standard setting. Each crystal was relaxed beforehand in r²SCAN+rVV10 in VASP. The learned potential PET-MAD ranked its faces and endings, and with D3 chose the arrangement, and but for magnetic metals and some other magnets set the film's thinning and inner displacements and each slab's far face, which DFT holds as they are. r²SCAN+rVV10 in our DFT code (PAW, 480 eV, dipole correction) relaxed up to 6 Å on each side of the interface, and the same atoms of each slab alone, for up to three pairs of endings. The values are those of the pair with the highest work of separation less the cost of its two cuts, which is the potential's less what the bare slabs gain in DFT. Band edges are those of the unstrained bulk crystals in HSE06, plus any spin–orbit shift from r²SCAN in VASP, lined up by the atoms' potentials in each slab's middle, and followed to the interface along any field there.", "check_against_measurements": {"summary": "The valence offsets were compared with published measurements on 103 pairs, whatever face was measured, and the conduction offsets on 40, many of them derived from measured gaps. They were 0.91 and 0.93 eV off (root mean square). Half of the valence offsets were within 0.38 eV, but 19 missed by over 1 eV, and the worst by 3.9 eV. Sorted afterwards, those with a face that is said to be made neutral by a partly filled plane, or with a warning of a field, did no better than predicting no change, and those with a gap of over 6 eV were about 1.2 eV off. The work and the dipole are unchecked. About a fifth of the library was added after this comparison: most of its magnets, ordered alloys and semimetals, every crystal of over 24 atoms, and those with Pr, Nd or a noble gas.", "properties": {"valence offset": {"bar": "missed, with a mean error in a change of 0.92 eV, against a bar of 0.35 and 1.76 for predicting no change", "least_change_taken_as_resolved": "0.95 eV"}, "conduction offset": {"bar": "missed, with a mean error in a change of 0.70 eV, against a bar of 0.35 and 1.42 for predicting no change", "least_change_taken_as_resolved": "0.95 eV"}}}, "known_limit": "Our DFT code often warns that a k-mesh, which is shifted off Γ, lacks the crystal's symmetry. For 107 bulk crystals with that warning, the HSE06 gaps were within 0.1 eV of VASP's. Its effect on the slabs is untested.", "warnings": ["Nothing tests how far the two crystals would react in time, or whether this interface could be grown. Other faces, endings or oxygen contents can give very different values."], "substrate": {"formula": "BaSnO3", "space_group": "Pm-3m", "lattice_lengths_A": [4.123, 4.123, 4.123], "face": "(100)", "cells_in_the_ending": 1, "outer_planes_before_relaxing": "SnO₂, BaO at 2.1 Å", "on_the_relaxed_bare_face": "each element's outermost atom lies at a depth of 0.0 Å for O, 0.0 Å for Sn and 2.0 Å for Ba", "hse06_gap_eV": 2.58, "r2scan_rvv10_gap_without_spin_orbit_coupling_eV": 1.63, "spin_orbit_coupling_included": true, "bare_ionisation_energy_eV": 6.91, "bare_electron_affinity_eV": 4.33}, "film": {"formula": "AgScO2", "space_group": "R-3m", "lattice_lengths_A": [3.199, 3.199, 18.572], "face": "(01-12)", "cells_in_the_ending": 1, "outer_planes_before_relaxing": "O, AgSc at 0.6 Å, O at 1.2 Å, O at 2.7 Å", "on_the_relaxed_bare_face": "each element's outermost atom lies at a depth of 0.0 Å for O, 0.5 Å for Sc and 0.5 Å for Ag", "note": "The lattice lengths are the unstrained crystal's, and the bare levels the strained film's.", "hse06_gap_eV": 3.52, "r2scan_rvv10_gap_without_spin_orbit_coupling_eV": 2.52, "spin_orbit_coupling_included": true, "bare_ionisation_energy_eV": 6.01, "bare_electron_affinity_eV": 2.49}, "fit": "4 cells of AgScO₂(01-12) on 5 of BaSnO₃(100), with [4-1-3-1] along [012], in 85.0 Å² and 237 atoms; the film is strained by +1.9% and +0.9% in the plane and −1.0% along its normal", "values": {"valence_offset_eV": 1.1, "conduction_offset_eV": 2.04, "work_of_separation_J_per_m2": 1.23, "shortest_distance_across_A": 2.06, "interface_dipole_eV": 0.19, "alignment": "staggered (type II), with the lower conduction edge in BaSnO₃ and the higher valence edge in AgScO₂"}, "standard_errors": {}, "definitions": {"valence_offset_eV": "The film's valence edge less the substrate's.", "conduction_offset_eV": "The film's conduction edge less the substrate's.", "work_of_separation_J_per_m2": "The energy to part the interface into two relaxed slabs, with the film still strained.", "shortest_distance_across_A": "The shortest distance between an atom of the substrate and one of the film.", "interface_dipole_eV": "How far joining raises the film's levels against the substrate's, from where a common vacuum level puts them."}, "search": ["the learned potential PET-MAD, with D3's dispersion, relaxed 32 placings of 2 pairs of endings, and has a work of separation of 1.32 J/m² for this one", "BaSnO₃ ends, before relaxing and in one cell of its face, in SnO₂, BaO at 2.1 Å", "AgScO₂ ends, before relaxing and in one cell of its face, in O, AgSc at 0.6 Å, O at 1.2 Å, O at 2.7 Å"], "other_endings": ["in the same DFT with BaSnO₃ ending in BaO, SnO₂ at 2.1 Å, which ranks 0.54 J/m² behind: valence offset +0.47 eV, conduction offset +1.41 eV, dipole +1.55 eV and work of separation 0.69 J/m², with a bare ionisation energy of 4.93 eV for BaSnO₃ and Sc–O nearest across (its joined cell's furthest atom, of Ag, moved 0.63 Å)"], "bonding": "shortest distance across 2.06 Å (O–Sn, the film's atom first); contacts within 1.17 times their covalent radii and 0.7 Å of both atoms' shortest: O–Sn 2.4 per nm² at 2.06–2.12 Å, Sc–O 4.7 per nm² at 2.20–2.48 Å, Ag–Sn 2.4 per nm² at 2.95–2.99 Å", "structure": {"cell_A": [[4.123, 8.247, 0.0], [-8.247, 4.123, 0.0], [0.0, 0.0, 50.4]], "symbols": "Ba O Sn O O Ba O Sn O O Ba O Sn O O Ba O Sn O O Ba O Sn O O Ba O Sn O O Ba O Sn O O Ba O Sn O O Ba O Sn O O Ba O Sn O O Ba O Sn O O Ba O Sn O O Ba O Sn O O Ba O Sn O O Ba O Sn O O Ba O Sn O O Ba O Sn O O Ba O Sn O O Ba O Sn O O Ba O Sn O O Ba O Sn O O Ba O Sn O O Ba O Sn O O Ba O Sn O O Ba O Sn O O O Ag Sc O O Ag Sc O O Ag Sc O O Ag Sc O O Ag Sc O O Ag Sc O O Ag Sc O O Ag Sc O O Ag Sc O O Ag Sc O O Ag Sc O O Ag Sc O O Ag Sc O O Ag Sc O O Ag Sc O O Ag Sc O O Ag Sc O O Ag Sc O O Ag Sc O O Ag Sc O O Ag Sc O O Ag Sc O O Ag Sc O O Ag Sc O O Ag Sc O O Ag Sc O O Ag Sc O O Ag Sc O", "substrate_atoms": 125, "positions_from_the_learned_potential_A": [[-4.12, 4.12, 6.75], [-2.06, 6.18, 6.63], [-2.06, 6.18, 8.66], [-4.12, 6.18, 8.69], [-2.06, 4.12, 8.69], [-4.13, 4.12, 10.76], [-2.06, 6.19, 10.74], [-2.06, 6.18, 12.8], [-4.12, 6.18, 12.8], [-2.06, 4.12, 12.8], [-4.12, 4.12, 14.86], [-2.06, 6.18, 14.86], [-2.06, 6.18, 16.92], [-4.12, 6.18, 16.92], [-2.06, 4.12, 16.92], [-4.12, 4.12, 18.98], [-2.06, 6.18, 18.98], [-2.05, 6.19, 21.04], [-4.11, 6.18, 21.07], [-2.04, 4.13, 21.05], [-4.11, 4.18, 23.13], [-1.96, 6.14, 23.13], [-2.07, 6.24, 25.17], [-4.13, 6.2, 25.15], [-2.06, 4.15, 25.16], [-4.12, 8.25, 6.75], [-2.06, 10.31, 6.63], [-2.06, 10.31, 8.66], [-4.12, 10.31, 8.69], [-2.06, 8.24, 8.69], [-4.13, 8.24, 10.76], [-2.06, 10.31, 10.74], [-2.06, 10.31, 12.8], [-4.12, 10.31, 12.8], [-2.06, 8.25, 12.8], [-4.12, 8.25, 14.86], [-2.06, 10.31, 14.86], [-2.06, 10.31, 16.92], [-4.12, 10.31, 16.92], [-2.06, 8.25, 16.92], [-4.12, 8.25, 18.98], [-2.06, 10.31, 18.98], [-2.05, 10.32, 21.05], [-4.12, 10.3, 21.1], [-2.07, 8.25, 21.11], [-4.1, 8.22, 23.11], [-1.94, 10.42, 23.15], [-2.07, 10.31, 25.19], [-4.12, 10.28, 25.07], [-2.08, 8.27, 24.91], [-4.12, 12.37, 6.75], [-6.19, 6.18, 6.63], [-6.19, 6.18, 8.66], [0.0, 2.06, 8.69], [-6.18, 4.12, 8.69], [4.12, 8.24, 10.76], [-6.19, 6.19, 10.74], [-6.18, 6.18, 12.8], [-0.0, 2.06, 12.8], [-6.18, 4.12, 12.8], [0.0, 0.0, 14.86], [-6.18, 6.18, 14.86], [-6.18, 6.18, 16.92], [-0.0, 2.06, 16.92], [-6.18, 4.12, 16.92], [0.0, 0.0, 18.98], [-6.18, 6.18, 18.98], [-6.18, 6.19, 21.03], [-0.01, 2.07, 21.11], [-6.19, 4.13, 21.05], [-4.12, 12.34, 23.07], [-6.11, 6.25, 23.1], [-6.27, 6.16, 25.11], [-0.05, 2.08, 24.72], [-5.96, 4.14, 25.28], [0.0, 4.12, 6.75], [2.06, 6.18, 6.63], [2.06, 6.18, 8.66], [0.0, 6.18, 8.69], [-6.18, 8.24, 8.69], [-0.0, 4.12, 10.76], [2.06, 6.19, 10.74], [2.06, 6.18, 12.8], [0.0, 6.18, 12.8], [2.06, 4.12, 12.8], [-0.0, 4.12, 14.86], [2.06, 6.18, 14.86], [2.06, 6.18, 16.92], [0.0, 6.18, 16.92], [2.06, 4.12, 16.92], [-0.0, 4.12, 18.98], [2.06, 6.18, 18.98], [2.06, 6.17, 21.03], [0.0, 6.21, 21.03], [2.05, 4.12, 21.01], [-0.04, 4.14, 23.06], [1.98, 6.06, 23.12], [2.12, 6.17, 25.12], [0.1, 6.35, 25.49], [2.03, 4.09, 25.56], [0.0, 8.25, 6.75], [-2.06, 2.06, 6.63], [-2.06, 2.06, 8.66], [0.0, 10.31, 8.69], [2.06, 8.24, 8.69], [-0.0, 8.24, 10.76], [-2.06, 2.06, 10.74], [-2.06, 2.06, 12.8], [-4.12, 2.06, 12.8], [2.06, 8.25, 12.8], [-0.0, 8.25, 14.86], [-2.06, 2.06, 14.86], [-2.06, 2.06, 16.92], [-4.12, 2.06, 16.92], [2.06, 8.25, 16.92], [-0.0, 8.25, 18.98], [-2.06, 2.06, 18.98], [-2.08, 2.06, 21.03], [-0.01, 10.29, 20.98], [2.09, 8.23, 21.1], [-0.0, 8.24, 23.14], [-2.3, 2.09, 23.09], [-2.03, 2.06, 25.08], [0.09, 10.11, 25.57], [2.21, 8.23, 25.1], [-6.16, 6.05, 43.77], [-4.27, 6.68, 43.25], [0.56, 3.13, 43.24], [-0.26, 1.14, 42.85], [0.71, 3.18, 41.23], [-5.63, 7.94, 40.69], [-0.01, 1.23, 40.77], [-3.73, 8.58, 40.19], [0.42, 1.36, 38.7], [-5.93, 6.14, 38.13], [-3.35, 8.71, 38.13], [-4.03, 6.79, 37.57], [-0.86, 2.65, 36.07], [1.04, 3.31, 35.5], [-3.6, 6.91, 35.5], [-5.3, 8.08, 34.94], [-4.19, 10.13, 33.44], [-7.45, 5.63, 32.87], [-4.87, 8.21, 32.88], [-5.54, 6.28, 32.31], [-4.47, 8.35, 30.81], [-0.51, 2.83, 30.28], [-5.17, 6.39, 30.22], [1.42, 3.44, 29.79], [2.29, 5.6, 28.14], [-3.98, 10.19, 27.86], [1.64, 3.65, 27.69], [-7.07, 5.82, 27.09], [-5.13, 2.95, 43.77], [-3.24, 3.59, 43.25], [-6.66, 4.16, 43.24], [-3.36, 10.42, 42.85], [-6.5, 4.21, 41.23], [-4.6, 4.85, 40.69], [-3.1, 10.51, 40.77], [-2.7, 5.48, 40.19], [-2.68, 10.63, 38.7], [-4.9, 3.04, 38.13], [-2.32, 5.62, 38.13], [-3.0, 3.7, 37.57], [-3.95, 11.93, 36.07], [-6.17, 4.34, 35.5], [-2.56, 3.82, 35.5], [-4.27, 4.99, 34.94], [-3.16, 7.04, 33.44], [-2.29, 10.79, 32.87], [-3.84, 5.11, 32.88], [-4.51, 3.19, 32.31], [-3.48, 5.24, 30.82], [-3.62, 12.06, 30.27], [-4.15, 3.29, 30.24], [-5.88, 4.42, 29.65], [-4.87, 6.45, 28.19], [-3.0, 7.15, 27.85], [-5.55, 4.46, 27.59], [-2.06, 10.64, 27.23], [0.02, 8.11, 43.77], [1.91, 8.74, 43.25], [-1.51, 9.32, 43.24], [-2.33, 7.32, 42.85], [-1.35, 9.37, 41.23], [0.55, 10.0, 40.69], [-2.07, 7.41, 40.77], [-1.67, 2.39, 40.19], [-1.64, 7.54, 38.7], [0.26, 8.2, 38.13], [-1.29, 2.53, 38.13], [2.16, 8.85, 37.57], [-2.92, 8.84, 36.07], [-1.02, 9.49, 35.5], [2.59, 8.97, 35.5], [-3.24, 1.9, 34.94], [-2.13, 3.94, 33.44], [-1.26, 7.69, 32.87], [-2.81, 2.02, 32.88], [0.64, 8.35, 32.31], [-2.41, 2.18, 30.82], [-2.55, 8.96, 30.29], [1.06, 8.48, 30.25], [-0.64, 9.62, 29.78], [-3.88, 3.4, 28.18], [-1.97, 4.0, 27.83], [-0.26, 9.63, 27.67], [-1.13, 7.82, 27.59], [1.05, 5.01, 43.77], [-5.3, 9.77, 43.25], [-0.47, 6.22, 43.24], [-1.3, 4.23, 42.85], [-0.32, 6.28, 41.23], [1.58, 6.91, 40.69], [-1.04, 4.32, 40.77], [3.49, 7.55, 40.19], [-0.61, 4.45, 38.7], [1.29, 5.11, 38.13], [-4.38, 11.8, 38.13], [-5.06, 9.88, 37.57], [-1.89, 5.74, 36.07], [0.01, 6.4, 35.5], [-4.63, 10.01, 35.5], [1.91, 7.05, 34.94], [-1.1, 0.85, 33.44], [-0.23, 4.6, 32.87], [2.35, 7.18, 32.88], [1.67, 5.25, 32.31], [2.75, 7.31, 30.83], [-1.57, 5.88, 30.35], [2.05, 5.39, 30.26], [0.34, 6.54, 29.87], [1.41, 8.53, 28.18], [-0.78, 0.94, 27.56], [0.37, 6.55, 27.77], [-0.07, 4.61, 27.7]], "relaxed_positions_A": [[-4.12, 4.12, 6.75], [-2.06, 6.18, 6.63], [-2.06, 6.18, 8.66], [-4.12, 6.18, 8.69], [-2.06, 4.12, 8.69], [-4.13, 4.12, 10.76], [-2.06, 6.19, 10.74], [-2.06, 6.18, 12.8], [-4.12, 6.18, 12.8], [-2.06, 4.12, 12.8], [-4.12, 4.12, 14.86], [-2.06, 6.18, 14.86], [-2.06, 6.18, 16.92], [-4.12, 6.18, 16.92], [-2.06, 4.12, 16.92], [-4.12, 4.12, 18.98], [-2.06, 6.18, 18.98], [-2.05, 6.19, 21.04], [-4.11, 6.18, 21.05], [-2.04, 4.13, 21.03], [-4.11, 4.18, 23.15], [-1.97, 6.15, 23.12], [-2.07, 6.24, 25.17], [-4.14, 6.2, 25.11], [-2.06, 4.16, 25.1], [-4.12, 8.25, 6.75], [-2.06, 10.31, 6.63], [-2.06, 10.31, 8.66], [-4.12, 10.31, 8.69], [-2.06, 8.24, 8.69], [-4.13, 8.24, 10.76], [-2.06, 10.31, 10.74], [-2.06, 10.31, 12.8], [-4.12, 10.31, 12.8], [-2.06, 8.25, 12.8], [-4.12, 8.25, 14.86], [-2.06, 10.31, 14.86], [-2.06, 10.31, 16.92], [-4.12, 10.31, 16.92], [-2.06, 8.25, 16.92], [-4.12, 8.25, 18.98], [-2.06, 10.31, 18.98], [-2.05, 10.31, 21.05], [-4.12, 10.29, 21.08], [-2.07, 8.25, 21.08], [-4.1, 8.21, 23.12], [-1.93, 10.4, 23.13], [-2.08, 10.31, 25.18], [-4.12, 10.27, 25.01], [-2.08, 8.26, 24.89], [-4.12, 12.37, 6.75], [-6.19, 6.18, 6.63], [-6.19, 6.18, 8.66], [0.0, 2.06, 8.69], [-6.18, 4.12, 8.69], [4.12, 8.24, 10.76], [-6.19, 6.19, 10.74], [-6.18, 6.18, 12.8], [0.0, 2.06, 12.8], [-6.18, 4.12, 12.8], [0.0, 0.0, 14.86], [-6.18, 6.18, 14.86], [-6.18, 6.18, 16.92], [0.0, 2.06, 16.92], [-6.18, 4.12, 16.92], [0.0, 0.0, 18.98], [-6.18, 6.18, 18.98], [-6.19, 6.19, 21.03], [-0.02, 2.07, 21.09], [-6.19, 4.13, 21.03], [-4.11, 12.33, 23.08], [-6.12, 6.26, 23.08], [-6.27, 6.16, 25.1], [-0.05, 2.08, 24.7], [-5.98, 4.13, 25.21], [0.0, 4.12, 6.75], [2.06, 6.18, 6.63], [2.06, 6.18, 8.66], [0.0, 6.18, 8.69], [-6.18, 8.24, 8.69], [-0.0, 4.12, 10.76], [2.06, 6.19, 10.74], [2.06, 6.18, 12.8], [0.0, 6.18, 12.8], [2.06, 4.12, 12.8], [0.0, 4.12, 14.86], [2.06, 6.18, 14.86], [2.06, 6.18, 16.92], [0.0, 6.18, 16.92], [2.06, 4.12, 16.92], [0.0, 4.12, 18.98], [2.06, 6.18, 18.98], [2.06, 6.17, 21.04], [0.0, 6.21, 21.01], [2.05, 4.12, 20.99], [-0.04, 4.14, 23.08], [1.98, 6.05, 23.11], [2.12, 6.16, 25.11], [0.1, 6.35, 25.45], [2.03, 4.09, 25.52], [0.0, 8.25, 6.75], [-2.06, 2.06, 6.63], [-2.06, 2.06, 8.66], [0.0, 10.31, 8.69], [2.06, 8.24, 8.69], [-0.0, 8.24, 10.76], [-2.06, 2.06, 10.74], [-2.06, 2.06, 12.8], [-4.12, 2.06, 12.8], [2.06, 8.25, 12.8], [0.0, 8.25, 14.86], [-2.06, 2.06, 14.86], [-2.06, 2.06, 16.92], [-4.12, 2.06, 16.92], [2.06, 8.25, 16.92], [0.0, 8.25, 18.98], [-2.06, 2.06, 18.98], [-2.08, 2.06, 21.04], [-0.01, 10.29, 20.96], [2.09, 8.23, 21.08], [0.0, 8.24, 23.16], [-2.3, 2.08, 23.08], [-2.03, 2.06, 25.08], [0.1, 10.12, 25.54], [2.21, 8.22, 25.06], [-6.16, 6.04, 43.77], [-4.27, 6.68, 43.24], [0.56, 3.13, 43.24], [-0.26, 1.14, 42.84], [0.71, 3.18, 41.23], [-5.63, 7.94, 40.68], [-0.01, 1.23, 40.76], [-3.73, 8.57, 40.19], [0.42, 1.36, 38.69], [-5.93, 6.13, 38.13], [-3.35, 8.71, 38.13], [-4.03, 6.79, 37.56], [-0.86, 2.65, 36.07], [1.04, 3.3, 35.5], [-3.59, 6.91, 35.5], [-5.3, 8.08, 34.93], [-4.19, 10.13, 33.44], [-7.44, 5.63, 32.87], [-4.87, 8.2, 32.87], [-5.54, 6.28, 32.3], [-4.47, 8.35, 30.79], [-0.49, 2.82, 30.29], [-5.16, 6.4, 30.23], [1.43, 3.44, 29.76], [2.29, 5.61, 28.08], [-3.96, 10.22, 27.88], [1.65, 3.65, 27.68], [-7.05, 5.82, 27.05], [-5.13, 2.95, 43.77], [-3.24, 3.58, 43.24], [-6.66, 4.16, 43.24], [-3.36, 10.41, 42.84], [-6.5, 4.21, 41.23], [-4.6, 4.84, 40.68], [-3.1, 10.5, 40.76], [-2.7, 5.48, 40.19], [-2.67, 10.63, 38.69], [-4.9, 3.04, 38.13], [-2.32, 5.62, 38.13], [-3.0, 3.7, 37.56], [-3.95, 11.93, 36.07], [-6.17, 4.34, 35.5], [-2.56, 3.82, 35.5], [-4.27, 4.99, 34.93], [-3.16, 7.03, 33.44], [-2.29, 10.78, 32.87], [-3.84, 5.11, 32.87], [-4.51, 3.19, 32.3], [-3.48, 5.24, 30.8], [-3.62, 12.07, 30.26], [-4.13, 3.29, 30.25], [-5.87, 4.43, 29.64], [-4.85, 6.45, 28.17], [-2.97, 7.13, 27.84], [-5.53, 4.47, 27.62], [-2.05, 10.66, 27.2], [0.03, 8.11, 43.77], [1.92, 8.74, 43.24], [-1.5, 9.32, 43.24], [-2.32, 7.32, 42.84], [-1.35, 9.37, 41.23], [0.55, 10.0, 40.68], [-2.07, 7.41, 40.76], [-1.67, 2.39, 40.19], [-1.64, 7.54, 38.69], [0.26, 8.2, 38.13], [-1.29, 2.53, 38.13], [2.16, 8.85, 37.56], [-2.92, 8.83, 36.07], [-1.02, 9.49, 35.5], [2.59, 8.97, 35.5], [-3.24, 1.9, 34.93], [-2.13, 3.94, 33.44], [-1.26, 7.69, 32.87], [-2.81, 2.02, 32.87], [0.64, 8.34, 32.3], [-2.4, 2.17, 30.81], [-2.54, 8.97, 30.29], [1.07, 8.48, 30.25], [-0.63, 9.61, 29.75], [-3.87, 3.4, 28.17], [-1.95, 3.98, 27.86], [-0.26, 9.63, 27.66], [-1.12, 7.82, 27.53], [1.06, 5.01, 43.77], [-5.3, 9.77, 43.24], [-0.47, 6.22, 43.24], [-1.29, 4.23, 42.84], [-0.32, 6.27, 41.23], [1.58, 6.91, 40.68], [-1.04, 4.32, 40.76], [3.49, 7.54, 40.19], [-0.61, 4.45, 38.69], [1.29, 5.1, 38.13], [-4.38, 11.8, 38.13], [-5.06, 9.88, 37.56], [-1.89, 5.74, 36.07], [0.01, 6.4, 35.5], [-4.63, 10.0, 35.5], [1.92, 7.05, 34.93], [-1.1, 0.85, 33.44], [-0.23, 4.6, 32.87], [2.35, 7.17, 32.87], [1.67, 5.25, 32.3], [2.76, 7.31, 30.82], [-1.56, 5.88, 30.36], [2.05, 5.39, 30.26], [0.34, 6.54, 29.84], [1.43, 8.53, 28.16], [-0.77, 0.96, 27.56], [0.38, 6.55, 27.76], [-0.07, 4.6, 27.65]], "largest_force_eV_per_A": 0.058}, "run_times": ["structure search with the learned potential PET-MAD and D3 (237 atoms): 680 s on 16 vCPUs (AMD EPYC).", "r²SCAN+rVV10 potentials and edges of a bulk crystal in our DFT code, 2 runs (4 to 5 atoms): 5 to 8 s each on 16 vCPUs (AMD EPYC).", "HSE06 band edges of a bulk crystal in our DFT code, 2 runs (4 to 5 atoms): 6 to 9 s each on 16 vCPUs (AMD EPYC).", "r²SCAN+rVV10 relaxation of a slab in our DFT code, 5 runs (112 to 237 atoms): 51 to 780 s each on 16 vCPUs (AMD EPYC, Intel Xeon).", "r²SCAN+rVV10 single point of a slab in our DFT code, 5 runs (112 to 237 atoms): 24 to 254 s each on 16 vCPUs (AMD EPYC, Intel Xeon)."]}